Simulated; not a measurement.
{"capacitor": "A film of wurtzite AlN (0001), 8 cation planes thick, at the polar bulk's lattice, between O-ended IrO₂(101) electrodes, polarised upwards, with one N moved from the film's outermost layer into the electrode at the top face", "model": "It's a periodic stack at 0 K, which starts as one domain with abrupt, coherent interfaces, though the search may move their outermost anions. One slab of the electrode joins the film's top to the next image's bottom, which shorts the capacitor. The cell's area is 50.0 Å², each plane has 6 of the film's cations, and the electrodes are strained onto it. Unless a change is named, the film starts stoichiometric, in whole bilayers. Polarisation is counted from the flat, layered form's, so it points to the metal-polar face.", "method": "Plane-wave PAW DFT in VASP 6.6.1 at 520 eV, with 3 irreducible k-points, Gaussian smearing of 0.15 eV and no spin. For each face the learned potential PET-MAD proposed structures, from a basin-hopping search of the registry and the outermost atoms' places, at one orientation of the electrode. Where it found several low ones, they were ranked by three DFT steps each, in a film of 6 cation planes whose middle was held as in the bulk. The whole stack's atoms and its third cell vector were then relaxed in r²SCAN+rVV10, with PET-MAD proposing the steps. Every other method is a single point on that structure. In that relaxed stack PET-MAD tried 6 anions to take, 24 places for the atom and 85 starts in which it takes the site of one of the electrode's own non-metal atoms, which goes to the face. After three DFT steps its best starts had 1.11 eV and 0.00 eV over the one that was relaxed in r²SCAN+rVV10, as a neutral cell. The defect repeats every 50 Å² (2.0×10¹⁴ cm⁻²), with its nearest image 5.4 Å away. A defect can trade electrons with the electrodes, and a charged one is then a sheet of charge, which can cost more than a dilute one would. No atom enters or leaves the cell. Where atoms took each other's sites, the defect is given where it ended. The emptied site is carried with the cation planes beside it. The bands' shifts are those of the electrostatic potential at the cations. A barrier is the distance from the Fermi level to the film's band edge, extrapolated to its outermost cations along the straight line of the electrostatic potential at its middle's atoms, whose slope is the field. In a polar (001) fluorite that line is fitted with a tail from each face, which falls to 31% a plane, so its field is the one that the middle would have without the faces' distortions. r²SCAN+rVV10's edges are those of a crystal that repeats the film's middle, on a Γ-centred mesh and without spin–orbit coupling. A layer's offset is null where it lacks a fifth or more of the bulk's anions.", "known_errors": "These energies have no measured values to be checked against. Faces of nearly the same energy can have very different barriers, and the search can miss a lower one. Between HfO₂, Hf₀.₅Zr₀.₅O₂ and ZrO₂ on one electrode, beyond the usual shift between those films, 30% of the barriers differed by over 0.25 eV (14% of their mean), and the worst by 2.5 eV, which can reverse the change on switching. So such a difference may come from the face that was found, and not from the film or electrode.", "numerical_checks": "The relaxation took 3 DFT points, and left a largest force of 0.029 eV/Å. A single point with spin ended with moments of up to 0.38 µB, on Ir, and an energy 0.055 eV a cell lower.", "doubts": ["Some of these results are doubtful; see the notes after them."], "the_film's_bulk": {"lattice": "stress-free", "atoms_in_its_cell": 4, "that_cell's_r²SCAN+rVV10_edges_A": [3.101, 3.101, 4.968], "angles_deg": [90.0, 90.0, 120.0], "gaps_eV": {"r²SCAN+rVV10": 4.93, "PBEsol": 4.22, "LDA": 4.32, "RPBE": 4.34, "TASK": 6.01, "HSE06": 5.67}, "the_polar_phase's_r²SCAN+rVV10_polarisation_across_the_film_uC_per_cm2": 135.2, "its_PBEsol_optical_permittivity": 4.7}, "the_electrodes": {"crystal": "rutile IrO₂", "face": "O-ended IrO₂(101)", "r²SCAN+rVV10_bulk_a_b_c_A": [4.493, 4.493, 3.176], "principal_strains_to_fit_the_film_percent": [3.5, -2.4], "atomic_planes": 12, "atoms_in_its_first_plane": {"O": 4}}, "an_exchange_of_atoms": "The moved N has taken the site of one of the electrode's O, which ended 0.0 Å from the emptied site, at a height of 16.7 Å. So the energy is that of this exchange, which can be several eV under that of a vacancy and an interstitial.", "energy_to_make_it_eV": {"r²SCAN+rVV10": -1.5, "PBEsol": -1.52, "LDA": -1.51, "RPBE": -1.53, "the_methods_agree_in_sign": "yes", "PBEsol_on_a_finer_k-mesh": -1.52, "r²SCAN+rVV10_with_spin": -1.51}, "without_the_defect": {"outcome": "It stays polar, with 99% of the bulk's polarisation across its middle.", "r²SCAN+rVV10_barriers_at_the_bottom_and_top_eV": {"for_electrons": [3.45, 3.04], "for_holes": [1.46, 1.87]}, "r²SCAN+rVV10_upward_field_MV_per_cm": -2.4}, "r²SCAN+rVV10_surroundings": {"the_emptied_site": {"height_above_the_bottom_cation_plane_A": 16.69, "its_nearest_atoms_before_A": "Al 1.84; Al 1.85; Al 1.86; Al 1.89; O 2.71; O 2.80; N 2.97; N 2.97", "and_after_A": "O 0.03; Al 1.88; Al 1.92; Al 1.92; Al 2.02; O 2.68; O 2.75; N 2.95"}, "the_moved_or_added_atom": {"height_above_the_bottom_cation_plane_A": 21.76, "its_nearest_atoms_A": "Ir 1.87; Ir 1.94; Ir 1.94; O 2.40; O 2.69; O 2.75; O 2.76; O 2.83", "Bader_charge_e": -0.66, "depth_past_the_electrode's_first_plane_of_metal_A": 1.88}, "electrons_that_the_electrode's_own_atoms_gain_at_the_bottom_and_top_by_Bader": [0.01, 1.59], "how_those_atoms_are_counted": "Some like atoms of neighbouring planes overlap in height. ", "cation_planes_from_the_bottom": {"height_A": [0.0, 2.5, 4.98, 7.46, 9.94, 12.42, 14.89, 17.43], "cations'_offset_above_their_layer's_anions_A": [0.98, 0.57, 0.57, 0.57, 0.57, 0.57, 0.57, 0.62], "that_offset_in_the_bulk_A": [0.59, 0.59, 0.59, 0.59, 0.59, 0.59, 0.59, 0.59], "states_at_the_Fermi_level_per_eV_and_cation": [0.0072, 0.00045, 5.6e-05, 8.6e-06, 1.5e-05, 0.00017, 0.0023, 0.0064], "cations'_mean_Bader_charge_e": [2.42, 2.4, 2.4, 2.4, 2.4, 2.4, 2.4, 2.38], "that_offset_without_the_defect_A": [0.99, 0.58, 0.58, 0.58, 0.58, 0.58, 0.58, 0.58], "the_defect's_shift_of_the_bands_against_the_Fermi_level_eV": [-0.05, -0.12, -0.22, -0.32, -0.42, -0.52, -0.61, -0.72]}}, "r²SCAN+rVV10_structure": {"formula": "N48Al48O32Ir16", "cell_A": [[0.0, 5.371, 0.0], [-9.302, 0.0, 0.0], [-1.404, 2.029, 30.262]], "only_these_atoms_are_printed": "those within 4.5 Å of the defect", "the_emptied_site_x_y_z_A": [-4.63, 2.67, 16.69], "atoms_x_y_z_A": "N -1.57 0.88 14.28; N -3.09 3.56 14.30; N -7.75 0.92 14.33; N -4.67 0.88 14.35; N -6.20 3.60 14.36; Al -4.64 2.69 14.81; Al -1.54 2.65 14.88; Al -3.10 5.34 14.89; Al -7.74 2.69 14.95; Al -6.24 0.02 14.96; O -4.65 2.66 16.68; N -1.53 2.63 16.76; N -3.14 5.31 16.77; N -6.26 0.06 16.91; N -7.68 2.73 16.92; Al -4.62 0.88 17.36; Al -1.56 0.83 17.43; Al -7.92 0.92 17.46; Al -6.09 3.63 17.48; Al -2.99 3.55 17.49; O -5.18 3.90 19.01; O -4.49 1.26 19.05; Ir -3.50 2.91 19.74; Ir -1.20 0.22 19.75; Ir -8.13 2.88 19.99; Ir -5.86 0.19 20.05; O -2.73 4.56 20.50; O -2.00 1.86 20.52; O -6.66 1.86 20.75; O -7.35 4.54 20.77; N -5.00 0.45 21.76; O -4.34 3.07 21.80; Ir -3.58 4.78 22.39; Ir -1.20 2.06 22.42; Ir -5.82 2.04 22.52; Ir -8.19 4.77 22.55; O -2.02 3.76 23.15; O -2.71 1.07 23.17; O -6.67 3.73 23.27; O -7.36 1.04 23.28; O -4.32 4.92 24.28; O -5.04 2.24 24.34; Ir -3.50 1.23 25.01; Ir -5.84 3.91 25.08; O -6.67 0.23 25.78"}, "notes_on_the_results": {"doubts": ["In the capacitor that it's compared with, the bottom electrode's plane 1, counted from the film, rearranged, with atoms 1.5 Å (rms) from its crystal's sites.", "In the capacitor that it's compared with, the bottom face reacted in the search and isn't abrupt, as the electrode took 2 of the film's N in each cell, against 6 of its cations in a plane.", "An atom of O ended 0.0 Å from the emptied site, so the vacancy has changed its form.", "Atoms near the defect ended up to 5.6 Å from their sites, so the energy includes their moving, and it may be spread over several sites."]}, "run_times": ["r²SCAN+rVV10 relaxation of the film's bulk crystal in VASP (4 atoms): 126 s on 32 vCPUs (AMD EPYC).", "r²SCAN+rVV10, PBEsol, LDA, RPBE, TASK band edges of the film's bulk crystal in VASP (4 atoms): 22 s on 32 vCPUs (AMD EPYC).", "HSE06 band edges of the film's bulk crystal in VASP (4 atoms): 49 s on 32 vCPUs (AMD EPYC).", "r²SCAN+rVV10 Berry phases and PBEsol optical permittivity of the film's bulk crystal in VASP (4 atoms): 206 s on 32 vCPUs (Intel Xeon).", "r²SCAN+rVV10 relaxation of an electrode's bulk crystal in VASP (6 atoms): 997 s on 16 vCPUs (AMD EPYC).", "search for an interface's structure with the learned potential PET-MAD, 2 runs (96 atoms): 482 to 642 s each on 32 vCPUs (AMD EPYC).", "first relaxation of a capacitor with the learned potential PET-MAD, 5 runs (120 to 144 atoms): 15 to 35 s each on 8 vCPUs (AMD EPYC, Intel Xeon).", "r²SCAN+rVV10 relaxation of a capacitor in VASP, with steps from PET-MAD, 7 runs (120 to 144 atoms): 645 to 1,307 s each on 32 vCPUs (AMD EPYC, Intel Xeon).", "search for a defect's site with the learned potential PET-MAD, 3 runs (144 atoms): 238 to 466 s each on 32 vCPUs (AMD EPYC, Intel Xeon).", "r²SCAN+rVV10 single point of a capacitor in VASP, with Bader charges by critic2, 2 runs (144 atoms): 559 to 617 s each on 32 vCPUs (AMD EPYC).", "PBEsol, LDA, RPBE single points of a capacitor in VASP, 2 runs (144 atoms): 430 to 497 s each on 32 vCPUs (AMD EPYC, Intel Xeon).", "PBEsol single point of a capacitor in VASP, 2 runs (144 atoms): 688 to 760 s each on 32 vCPUs (AMD EPYC).", "r²SCAN+rVV10 single point of a capacitor with spin in VASP, 2 runs (144 atoms): 1,209 to 1,774 s each on 32 vCPUs (AMD EPYC).", "TASK single point of a capacitor in VASP (144 atoms): 479 s on 32 vCPUs (AMD EPYC).", "r²SCAN+rVV10 band edges and Berry phase of a crystal that repeats the film's middle in VASP (4 atoms): 40 s on 32 vCPUs (AMD EPYC)."]}